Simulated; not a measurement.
{"material": "Cmcm Al₂TiO₅(010) on P-4m2 AlInP₂(100) [zincblende (110)]", "family": "junctions of semiconductors and insulators", "design": {"substrate": "AlInP2", "film": "Al2TiO5", "fit": 1}, "method": "One abrupt interface between two stoichiometric slabs in vacuum, at 0 K, with the film strained to the substrate. Indices are on the axes of each space group's standard setting. Each crystal was relaxed beforehand in r²SCAN+rVV10 in VASP. The learned potential PET-MAD ranked its faces and endings, and with D3 chose the arrangement, and but for magnetic metals and some other magnets set the film's thinning and inner displacements and each slab's far face, which DFT holds as they are. r²SCAN+rVV10 in our DFT code (PAW, 480 eV, dipole correction) relaxed up to 6 Å on each side of the interface, and the same atoms of each slab alone, for up to three pairs of endings. The values are those of the pair with the highest work of separation less the cost of its two cuts, which is the potential's less what the bare slabs gain in DFT. Band edges are those of the unstrained bulk crystals in HSE06, plus any spin–orbit shift from r²SCAN in VASP, lined up by the atoms' potentials in each slab's middle, and followed to the interface along any field there.", "check_against_measurements": {"summary": "The valence offsets were compared with published measurements on 103 pairs, whatever face was measured, and the conduction offsets on 40, many of them derived from measured gaps. They were 0.91 and 0.93 eV off (root mean square). Half of the valence offsets were within 0.38 eV, but 19 missed by over 1 eV, and the worst by 3.9 eV. Sorted afterwards, those with a face that is said to be made neutral by a partly filled plane, or with a warning of a field, did no better than predicting no change, and those with a gap of over 6 eV were about 1.2 eV off. The work and the dipole are unchecked. About a fifth of the library was added after this comparison: most of its magnets, ordered alloys and semimetals, every crystal of over 24 atoms, and those with Pr, Nd or a noble gas.", "properties": {"valence offset": {"bar": "missed, with a mean error in a change of 0.92 eV, against a bar of 0.35 and 1.76 for predicting no change", "least_change_taken_as_resolved": "0.95 eV"}, "conduction offset": {"bar": "missed, with a mean error in a change of 0.70 eV, against a bar of 0.35 and 1.42 for predicting no change", "least_change_taken_as_resolved": "0.95 eV"}}}, "known_limit": "Our DFT code often warns that a k-mesh, which is shifted off Γ, lacks the crystal's symmetry. For 107 bulk crystals with that warning, the HSE06 gaps were within 0.1 eV of VASP's. Its effect on the slabs is untested.", "warnings": ["Under this face, AlInP₂'s ordered cell has planes with unlike shares of In and Al, where a random alloy's are alike. So its bare levels and the values belong to this ordering and ending, and needn't be the alloy's.", "AlInP₂ is a small ordered cell, which stands for a crystal whose mixed atoms are usually disordered. Its gap and band edges may differ from a random one's by a few tenths of an eV.", "Nothing tests how far the two crystals would react in time, or whether this interface could be grown. Other faces, endings or oxygen contents can give very different values."], "caution": "Some of these results are doubtful; see the notes after them.", "substrate": {"formula": "AlInP2", "space_group": "P-4m2", "lattice_lengths_A": [4.0, 4.0, 5.688], "face": "(100)", "cells_in_the_ending": 1, "outer_planes_before_relaxing": "AlP, InP at 2.0 Å", "on_the_relaxed_bare_face": "each element's outermost atom lies at a depth of 0.0 Å for P, 0.7 Å for Al and 2.1 Å for In", "hse06_gap_eV": 2.19, "r2scan_rvv10_gap_without_spin_orbit_coupling_eV": 1.84, "spin_orbit_coupling_included": true, "bare_ionisation_energy_eV": 5.94, "bare_electron_affinity_eV": 3.76}, "film": {"formula": "Al2TiO5", "space_group": "Cmcm", "lattice_lengths_A": [3.59, 9.327, 9.641], "face": "(010)", "cells_in_the_ending": 1, "outer_planes_before_relaxing": "O₂, Al₂ at 0.9 Å, TiO₂ at 1.3 Å, O₂ at 1.9 Å", "on_the_relaxed_bare_face": "each element's outermost atom lies at a depth of 0.0 Å for O, 1.0 Å for Al and 1.1 Å for Ti", "note": "The lattice lengths are the unstrained crystal's, and the bare levels the strained film's.", "hse06_gap_eV": 4.72, "r2scan_rvv10_gap_without_spin_orbit_coupling_eV": 3.43, "spin_orbit_coupling_included": false, "bare_ionisation_energy_eV": 9.16, "bare_electron_affinity_eV": 4.43}, "fit": "2 cells of Al₂TiO₅(010) on 3 of AlInP₂(100), with [100] along [011], in 68.2 Å² and 188 atoms; the film is strained by +1.8% and −3.2% in the plane and +1.0% along its normal", "values": {"valence_offset_eV": -2.67, "conduction_offset_eV": -0.14, "work_of_separation_J_per_m2": 0.65, "shortest_distance_across_A": 1.7, "interface_dipole_eV": 0.54, "alignment": "between types I and II, as the two conduction edges are nearly level"}, "standard_errors": {}, "definitions": {"valence_offset_eV": "The film's valence edge less the substrate's.", "conduction_offset_eV": "The film's conduction edge less the substrate's.", "work_of_separation_J_per_m2": "The energy to part the interface into two relaxed slabs, with the film still strained.", "shortest_distance_across_A": "The shortest distance between an atom of the substrate and one of the film.", "interface_dipole_eV": "How far joining raises the film's levels against the substrate's, from where a common vacuum level puts them."}, "search": ["the learned potential PET-MAD, with D3's dispersion, relaxed 32 placings of 2 pairs of endings, and has a work of separation of 1.00 J/m² for this one", "AlInP₂ ends, before relaxing and in one cell of its face, in AlP, InP at 2.0 Å", "Al₂TiO₅ ends, before relaxing and in one cell of its face, in O₂, Al₂ at 0.9 Å, TiO₂ at 1.3 Å, O₂ at 1.9 Å", "AlInP₂'s indices are on its ordered cell's axes, and its (100) is the (110) face of its parent zincblende"], "other_endings": ["in the same DFT with AlInP₂ ending in InP, AlP at 2.0 Å, which ranks 0.29 J/m² behind: valence offset −3.48 eV, conduction offset −0.94 eV, dipole −0.10 eV and work of separation 0.36 J/m², with a bare ionisation energy of 5.78 eV for AlInP₂ and O–In nearest across (its joined cell's furthest atom, of In, moved 0.52 Å)"], "bonding": "shortest distance across 1.70 Å (O–P, the film's atom first); contacts within 1.17 times their covalent radii and 0.7 Å of both atoms' shortest: O–P 1.5 per nm² at 1.70 Å, O–Al 5.9 per nm² at 1.78–1.90 Å, Al–P 1.5 per nm² at 2.38 Å", "structure": {"cell_A": [[4.0, 5.688, 0.0], [-7.999, 5.688, 0.0], [0.0, 0.0, 51.2]], "symbols": "In P Al P In P Al P In P Al P In P Al P In P Al P In P Al P In P Al P In P Al P In P Al P In P Al P In P Al P In P Al P In P Al P In P Al P In P Al P O O Al Al Ti O O O O O O Ti Al Al O O O O Al Al Ti O O O O O O Ti Al Al O O O O Al Al Ti O O O O O O Ti Al Al O O O O Al Al Ti O O O O O O Ti Al Al O O O O Al Al Ti O O O O O O Ti Al Al O O O O Al Al Ti O O O O O O Ti Al Al O O O O Al Al Ti O O O O O O Ti Al Al O O O O Al Al Ti O O O O O O Ti Al Al O O", "substrate_atoms": 60, "positions_from_the_learned_potential_A": [[-4.01, 5.27, 7.4], [-2.0, 9.63, 6.82], [-2.0, 8.51, 8.91], [-4.0, 7.22, 8.96], [-4.0, 5.67, 11.0], [-2.0, 9.79, 10.95], [-2.0, 8.53, 12.96], [-4.0, 7.24, 12.96], [-4.0, 5.69, 14.96], [-2.0, 9.83, 14.96], [-2.0, 8.53, 16.96], [-4.0, 7.24, 16.96], [-4.0, 5.69, 18.96], [-2.0, 9.83, 18.96], [-2.07, 8.51, 20.96], [-4.06, 7.21, 20.97], [-4.15, 5.37, 22.72], [-2.16, 9.62, 23.04], [-2.23, 8.04, 24.99], [-4.33, 6.97, 24.62], [-4.01, 10.95, 7.4], [1.99, 3.94, 6.82], [-6.0, 8.51, 8.91], [-0.0, 1.53, 8.96], [-4.0, 11.36, 11.0], [2.0, 4.11, 10.95], [-6.0, 8.53, 12.96], [0.0, 1.55, 12.96], [0.0, 0.0, 14.96], [2.0, 4.14, 14.96], [-6.0, 8.53, 16.96], [0.0, 1.55, 16.96], [0.0, 0.0, 18.96], [2.0, 4.14, 18.96], [2.01, 2.89, 20.98], [0.06, 1.55, 21.01], [-7.89, 5.83, 23.12], [2.07, 4.33, 22.95], [2.02, 2.95, 24.8], [0.02, 1.81, 25.15], [-0.01, 5.27, 7.4], [-2.0, 3.94, 6.82], [-2.0, 2.82, 8.91], [-0.0, 7.22, 8.96], [0.0, 5.67, 11.0], [-2.0, 4.11, 10.95], [-2.0, 2.84, 12.96], [0.0, 7.24, 12.96], [0.0, 5.69, 14.96], [-2.0, 4.14, 14.96], [-2.0, 2.84, 16.96], [0.0, 7.24, 16.96], [0.0, 5.69, 18.96], [-2.0, 4.14, 18.96], [-1.96, 2.8, 20.9], [-0.01, 7.28, 20.96], [0.02, 5.77, 22.96], [-1.95, 4.21, 22.77], [-2.08, 3.05, 24.74], [0.11, 7.29, 24.99], [-6.48, 7.36, 44.37], [-0.8, 3.34, 44.38], [-1.98, 4.17, 43.35], [-5.31, 6.53, 43.34], [2.35, 5.35, 43.35], [-6.02, 4.9, 43.17], [-3.28, 2.96, 43.18], [-1.65, 8.2, 42.55], [-0.65, 1.08, 42.36], [-6.14, 7.12, 41.8], [-1.15, 3.58, 41.81], [-4.65, 3.93, 41.77], [-2.11, 2.12, 41.36], [-7.18, 5.73, 41.36], [-5.74, 4.71, 40.53], [-3.55, 3.14, 40.53], [-7.59, 6.01, 39.64], [-1.7, 1.84, 39.64], [-3.08, 2.81, 38.78], [-6.21, 5.04, 38.78], [-0.65, 1.08, 38.37], [-3.1, 9.23, 38.3], [-0.19, 7.16, 38.3], [-4.65, 3.93, 37.87], [2.35, 5.35, 37.58], [-7.19, 5.73, 37.15], [-2.1, 2.12, 37.15], [-1.65, 8.19, 37.08], [0.79, 6.46, 36.67], [-4.08, 9.92, 36.67], [-2.72, 8.92, 35.78], [-0.57, 7.46, 35.79], [-6.57, 7.46, 34.96], [-0.72, 3.24, 34.96], [-2.08, 4.23, 34.07], [-5.21, 6.46, 34.07], [2.35, 5.35, 33.66], [-6.1, 4.96, 33.59], [-3.19, 2.89, 33.59], [-1.65, 8.19, 33.16], [-0.64, 1.08, 32.87], [-6.19, 7.16, 32.44], [-1.1, 3.54, 32.44], [-4.65, 3.93, 32.37], [-2.21, 2.19, 31.96], [-7.08, 5.66, 31.96], [-5.67, 4.72, 31.01], [-3.59, 3.15, 31.03], [-7.52, 5.98, 30.19], [-1.78, 1.82, 30.17], [-3.18, 2.87, 29.29], [-6.09, 5.08, 29.24], [-0.66, 1.0, 28.99], [-3.28, 9.12, 28.75], [-0.27, 7.12, 28.61], [-4.68, 3.95, 28.41], [0.4, 2.45, 28.21], [-7.16, 5.67, 27.65], [-2.03, 1.9, 27.65], [-1.86, 8.16, 27.79], [0.67, 6.46, 27.12], [-4.08, 9.88, 27.24], [-2.65, 9.16, 26.33], [-2.15, 6.74, 26.51], [-4.48, 10.2, 44.37], [1.2, 6.18, 44.38], [0.02, 7.01, 43.35], [-3.31, 9.37, 43.34], [0.36, 2.5, 43.35], [-4.02, 7.75, 43.17], [-1.28, 5.8, 43.18], [-3.65, 5.35, 42.55], [1.35, 3.93, 42.36], [-4.14, 9.96, 41.8], [0.85, 6.42, 41.81], [-2.65, 6.77, 41.77], [-0.11, 4.97, 41.36], [-5.18, 8.57, 41.36], [-3.74, 7.55, 40.53], [-1.55, 5.98, 40.53], [-5.59, 8.86, 39.64], [0.3, 4.68, 39.64], [-1.08, 5.66, 38.78], [-4.21, 7.88, 38.78], [1.35, 3.92, 38.37], [-5.1, 6.38, 38.3], [-2.19, 4.31, 38.3], [-2.65, 6.77, 37.87], [0.35, 2.5, 37.58], [-5.19, 8.58, 37.15], [-0.1, 4.96, 37.15], [-3.65, 5.35, 37.08], [-1.21, 3.62, 36.67], [-6.08, 7.08, 36.67], [-4.72, 6.08, 35.78], [-2.57, 4.61, 35.79], [-4.57, 10.3, 34.96], [1.28, 6.08, 34.96], [-0.08, 7.08, 34.07], [-3.21, 9.3, 34.07], [0.35, 2.5, 33.66], [-4.1, 7.8, 33.59], [-1.19, 5.74, 33.59], [-3.65, 5.35, 33.16], [1.35, 3.92, 32.87], [-4.19, 10.0, 32.44], [0.9, 6.38, 32.44], [-2.65, 6.77, 32.37], [-0.21, 5.04, 31.96], [-5.08, 8.5, 31.96], [-3.74, 7.53, 31.14], [-1.57, 6.0, 31.11], [-5.57, 8.78, 30.15], [0.24, 4.79, 30.16], [-1.23, 5.72, 29.41], [-4.15, 7.7, 29.49], [1.31, 3.95, 29.0], [-5.18, 6.6, 28.6], [-2.07, 4.25, 28.71], [-2.72, 6.69, 28.82], [2.56, 5.1, 28.24], [-5.44, 8.79, 26.61], [0.15, 4.8, 27.43], [-3.3, 5.45, 27.27], [-1.06, 3.44, 27.33], [-6.19, 7.08, 27.1], [-4.73, 6.21, 26.11], [-2.31, 4.13, 26.17]], "relaxed_positions_A": [[-4.01, 5.27, 7.4], [-2.0, 9.63, 6.82], [-2.0, 8.51, 8.91], [-4.0, 7.22, 8.96], [-4.0, 5.67, 11.0], [-2.0, 9.79, 10.95], [-2.0, 8.53, 12.96], [-4.0, 7.24, 12.96], [-4.0, 5.69, 14.96], [-2.0, 9.83, 14.96], [-2.0, 8.53, 16.96], [-4.0, 7.24, 16.96], [-4.0, 5.69, 18.96], [-2.0, 9.83, 18.96], [-2.07, 8.5, 20.96], [-4.06, 7.18, 20.98], [-4.15, 5.37, 22.76], [-2.16, 9.59, 23.05], [-2.24, 8.04, 25.06], [-4.35, 6.98, 24.64], [-4.01, 10.95, 7.4], [1.99, 3.94, 6.82], [-6.0, 8.51, 8.91], [-0.0, 1.53, 8.96], [-4.0, 11.36, 11.0], [2.0, 4.11, 10.95], [-6.0, 8.53, 12.96], [0.0, 1.55, 12.96], [0.0, 0.0, 14.96], [2.0, 4.14, 14.96], [-6.0, 8.53, 16.96], [0.0, 1.55, 16.96], [0.0, 0.0, 18.96], [2.0, 4.14, 18.96], [2.01, 2.88, 20.99], [0.05, 1.54, 21.01], [-7.88, 5.82, 23.14], [2.06, 4.33, 22.94], [2.01, 2.95, 24.82], [0.01, 1.78, 25.16], [-0.01, 5.27, 7.4], [-2.0, 3.94, 6.82], [-2.0, 2.82, 8.91], [-0.0, 7.22, 8.96], [0.0, 5.67, 11.0], [-2.0, 4.11, 10.95], [-2.0, 2.84, 12.96], [0.0, 7.24, 12.96], [0.0, 5.69, 14.96], [-2.0, 4.14, 14.96], [-2.0, 2.84, 16.96], [0.0, 7.24, 16.96], [0.0, 5.69, 18.96], [-2.0, 4.14, 18.96], [-1.96, 2.81, 20.92], [-0.01, 7.27, 20.97], [0.02, 5.79, 23.02], [-1.94, 4.21, 22.79], [-2.08, 3.08, 24.8], [0.12, 7.3, 25.06], [-6.46, 7.36, 44.4], [-0.78, 3.34, 44.41], [-1.96, 4.17, 43.38], [-5.29, 6.53, 43.36], [2.37, 5.35, 43.38], [-6.0, 4.91, 43.2], [-3.26, 2.96, 43.21], [-1.64, 8.2, 42.58], [-0.63, 1.09, 42.38], [-6.12, 7.13, 41.83], [-1.13, 3.58, 41.84], [-4.63, 3.93, 41.8], [-2.09, 2.13, 41.39], [-7.16, 5.73, 41.39], [-5.72, 4.71, 40.55], [-3.53, 3.15, 40.56], [-7.57, 6.02, 39.67], [-1.68, 1.84, 39.67], [-3.06, 2.82, 38.81], [-6.19, 5.04, 38.81], [-0.63, 1.08, 38.39], [-3.08, 9.23, 38.33], [-0.17, 7.16, 38.33], [-4.63, 3.93, 37.9], [2.37, 5.35, 37.61], [-7.17, 5.74, 37.18], [-2.08, 2.12, 37.18], [-1.63, 8.2, 37.11], [0.81, 6.47, 36.7], [-4.06, 9.93, 36.7], [-2.71, 8.93, 35.81], [-0.55, 7.46, 35.81], [-6.55, 7.46, 34.98], [-0.7, 3.24, 34.98], [-2.06, 4.24, 34.1], [-5.19, 6.47, 34.1], [2.37, 5.35, 33.68], [-6.08, 4.97, 33.62], [-3.17, 2.9, 33.62], [-1.63, 8.2, 33.19], [-0.63, 1.09, 32.9], [-6.17, 7.16, 32.47], [-1.08, 3.54, 32.47], [-4.63, 3.93, 32.4], [-2.19, 2.2, 31.99], [-7.06, 5.66, 31.99], [-5.65, 4.72, 31.03], [-3.57, 3.15, 31.06], [-7.5, 5.99, 30.24], [-1.74, 1.82, 30.23], [-3.13, 2.85, 29.33], [-6.08, 5.09, 29.26], [-0.62, 1.01, 28.99], [-3.31, 9.14, 28.75], [-0.23, 7.12, 28.67], [-4.67, 3.98, 28.44], [0.41, 2.48, 28.22], [-7.15, 5.7, 27.7], [-2.03, 1.97, 27.72], [-1.82, 8.17, 27.8], [0.75, 6.45, 27.2], [-4.06, 9.91, 27.23], [-2.65, 9.24, 26.31], [-2.23, 6.79, 26.49], [-4.46, 10.21, 44.4], [1.22, 6.19, 44.41], [0.04, 7.01, 43.38], [-3.29, 9.38, 43.36], [0.37, 2.51, 43.38], [-4.0, 7.75, 43.2], [-1.26, 5.81, 43.21], [-3.64, 5.36, 42.58], [1.37, 3.93, 42.38], [-4.12, 9.97, 41.83], [0.86, 6.42, 41.84], [-2.63, 6.78, 41.8], [-0.09, 4.97, 41.39], [-5.16, 8.58, 41.39], [-3.72, 7.56, 40.55], [-1.53, 5.99, 40.56], [-5.57, 8.86, 39.67], [0.32, 4.68, 39.67], [-1.06, 5.66, 38.81], [-4.19, 7.89, 38.81], [1.37, 3.93, 38.39], [-5.08, 6.39, 38.33], [-2.17, 4.32, 38.33], [-2.63, 6.78, 37.9], [0.37, 2.51, 37.61], [-5.17, 8.58, 37.18], [-0.08, 4.97, 37.18], [-3.63, 5.35, 37.11], [-1.19, 3.62, 36.7], [-6.06, 7.08, 36.7], [-4.71, 6.09, 35.81], [-2.55, 4.62, 35.81], [-4.55, 10.31, 34.98], [1.3, 6.09, 34.98], [-0.06, 7.08, 34.1], [-3.19, 9.31, 34.1], [0.37, 2.51, 33.68], [-4.08, 7.81, 33.62], [-1.17, 5.74, 33.62], [-3.63, 5.35, 33.19], [1.37, 3.93, 32.9], [-4.17, 10.0, 32.47], [0.92, 6.39, 32.47], [-2.63, 6.78, 32.4], [-0.19, 5.04, 31.99], [-5.06, 8.51, 31.99], [-3.72, 7.53, 31.17], [-1.55, 6.01, 31.14], [-5.55, 8.8, 30.2], [0.27, 4.79, 30.21], [-1.2, 5.73, 29.44], [-4.12, 7.73, 29.51], [1.33, 3.97, 29.0], [-5.15, 6.63, 28.61], [-2.05, 4.26, 28.78], [-2.68, 6.71, 28.87], [2.53, 5.17, 28.19], [-5.45, 8.82, 26.6], [0.12, 4.83, 27.49], [-3.34, 5.49, 27.36], [-1.09, 3.5, 27.38], [-6.17, 7.08, 27.12], [-4.78, 6.22, 26.1], [-2.29, 4.14, 26.2]], "largest_force_eV_per_A": 0.051}, "notes_on_the_results": {"warnings": ["The slab of Al₂TiO₅ carries a field, by which its levels are put 0.15 eV lower at the interface than in its middle. The values are less sure for that.", "The joined cell has next to no gap in r²SCAN, so the offsets depend on how the states there are filled.", "The joined cell has rearranged, moving an atom of O in Al₂TiO₅ by 1.8 Å, and another search could end elsewhere."]}, "run_times": ["structure search with the learned potential PET-MAD and D3 (188 atoms): 678 s on 16 vCPUs (Intel Xeon).", "r²SCAN+rVV10 potentials and edges of a bulk crystal in our DFT code, 2 runs (4 to 16 atoms): 5 to 7 s each on 16 vCPUs (AMD EPYC).", "HSE06 band edges of a bulk crystal in our DFT code, 2 runs (4 to 16 atoms): 7 to 11 s each on 16 vCPUs (AMD EPYC).", "r²SCAN+rVV10 relaxation of a slab in our DFT code, 6 runs (60 to 188 atoms): 31 to 946 s each on 16 vCPUs (AMD EPYC, Intel Xeon).", "r²SCAN+rVV10 single point of a slab in our DFT code, 5 runs (60 to 188 atoms): 16 to 331 s each on 16 vCPUs (AMD EPYC, Intel Xeon)."]}